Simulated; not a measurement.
{"series": "Wet etching by HO₂⁻, as an oxidant, with 3 further water molecules: SiH₂ in a ring of SiH₂", "what_changes": "the ring's size", "about": "These values are gathered from the members' own records, and the series may have further members that aren't given here. A pair of members is compared in the methods that have both. The methods disagree on it if two put it in opposite orders, each by more than any stated margin, and it's otherwise too close to tell if one is within that margin. Signs are counted likewise. A percentage is null where the mean size is within the margin. Agreement between methods doesn't show that they're right.", "quantities": [{"quantity": "the free-energy barrier at 25 °C, in kJ/mol, as the largest rise from the separate reactants, their complex or an intermediate", "methods_and_checks": ["Each cluster is a free molecule, whose name gives the bond that breaks after a dash, or as atoms 1 and 2 of its SMILES, and one step's rate isn't a film's etch rate. The functionals' values are def2-TZVPD single points by PySCF 2.15.1, in SMD water unless another continuum is named, on B3LYP-D4's structures, which a learned potential proposed, and with B3LYP-D4's vibrations. Any CCSD(T) is Psi4 1.11's DLPNO, with MP2's correction to the basis limit and ωB97M-V's solvation. The separate reactants are the cluster alone, and the etchant with its waters, each at 1 mol/L but for water, which is pure. Every method's barrier is along the path whose top is the lowest found by ωB97M-V, though it may start from a minimum beside that path, and every method's highest free energy is on that same path, which needn't be the lowest by the other methods. These calculations missed their check against measurements. ωB97M-V's barriers are 13 kJ/mol (17%) off on average for molecules in water, and order 49 of 53 clearly different pairs rightly, but its differences are about as far off as the measured ones are large. Against films' etch rates it's 27 kJ/mol (30%) off for Si, Ge and their compounds, and 44 (54%) too low for metals' oxides. It orders only 24 of 35 clear pairs of films rightly, and wrongly makes nitride faster than silica in dilute HF, and Ge slower than Si in H₂O₂.", "In our oxidations by peroxides, ωB97M-V is on average 14 kJ/mol (about 12% of the barrier) above CCSD(T) at 100 highest saddles whose O–O is over 1.7 Å, by up to 49, but on average level with it at 292 shorter ones. So a barrier with a long O–O is probably too high, and its choice between two mechanisms with unlike O–O lengths is unreliable.", "The products' complex is the lowest oxidised form that was found, which may lie further steps beyond the last saddle."], "members": [{"member": "SiH₂–SiH₂ in the ring SiH₂(SiH₂)₃", "note": "Oxidation in several steps.", "ωB97M-V": 40.1, "PBE0-D3(BJ)": 41.5, "r²SCAN-D4": 35.1, "LC-ωPBE-D3(BJ)": 72.4, "CCSD(T)": 42.6, "ωB97M-V in C-PCM": 42.8}, {"member": "SiH₂–SiH₂ in the ring SiH₂(SiH₂)₄", "note": "Oxidation in several steps.", "ωB97M-V": 65.3, "PBE0-D3(BJ)": 57.9, "r²SCAN-D4": 38.5, "LC-ωPBE-D3(BJ)": 95.2, "ωB97M-V in C-PCM": 56.8}, {"member": "SiH₂–SiH₂ in the ring SiH₂(SiH₂)₅", "note": "Oxidation in several steps.", "ωB97M-V": 61.5, "PBE0-D3(BJ)": 56.4, "r²SCAN-D4": 46.1, "LC-ωPBE-D3(BJ)": 88.0, "ωB97M-V in C-PCM": 55.3}], "agreement": {"margin": 4.0, "all methods": {"on_each_member's_sign": {"agree": 3, "disagree": 0}, "on_each_pair's_order": {"agree": 1, "disagree": 1, "too_close_to_tell": 1}}, "PBE0-D3(BJ) against ωB97M-V": {"on_each_member's_sign": {"agree": 3, "disagree": 0}, "on_each_pair's_order": {"agree": 2, "disagree": 0, "too_close_to_tell": 1}, "mean_difference": -3.7, "mean_absolute_difference_as_percent_of_the_mean_size": 8.3, "mean_absolute_difference_in_changes_between_members_as_percent_of_their_mean_size": 34.9}, "r²SCAN-D4 against ωB97M-V": {"on_each_member's_sign": {"agree": 3, "disagree": 0}, "on_each_pair's_order": {"agree": 1, "disagree": 0, "too_close_to_tell": 2}, "mean_difference": -15.7, "mean_absolute_difference_as_percent_of_the_mean_size": 28.3, "mean_absolute_difference_in_changes_between_members_as_percent_of_their_mean_size": 86.5}, "LC-ωPBE-D3(BJ) against ωB97M-V": {"on_each_member's_sign": {"agree": 3, "disagree": 0}, "on_each_pair's_order": {"agree": 2, "disagree": 0, "too_close_to_tell": 1}, "mean_difference": 29.6, "mean_absolute_difference_as_percent_of_the_mean_size": 53.1, "mean_absolute_difference_in_changes_between_members_as_percent_of_their_mean_size": 23.0}, "ωB97M-V in C-PCM against ωB97M-V": {"on_each_member's_sign": {"agree": 3, "disagree": 0}, "on_each_pair's_order": {"agree": 2, "disagree": 0, "too_close_to_tell": 1}, "mean_difference": -4.0, "mean_absolute_difference_as_percent_of_the_mean_size": 10.4, "mean_absolute_difference_in_changes_between_members_as_percent_of_their_mean_size": 44.4}}}, {"quantity": "the path's highest free energy above the separate reactants at 25 °C, in kJ/mol", "methods_and_checks": ["Each cluster is a free molecule, whose name gives the bond that breaks after a dash, or as atoms 1 and 2 of its SMILES, and one step's rate isn't a film's etch rate. The functionals' values are def2-TZVPD single points by PySCF 2.15.1, in SMD water unless another continuum is named, on B3LYP-D4's structures, which a learned potential proposed, and with B3LYP-D4's vibrations. Any CCSD(T) is Psi4 1.11's DLPNO, with MP2's correction to the basis limit and ωB97M-V's solvation. The separate reactants are the cluster alone, and the etchant with its waters, each at 1 mol/L but for water, which is pure. Every method's barrier is along the path whose top is the lowest found by ωB97M-V, though it may start from a minimum beside that path, and every method's highest free energy is on that same path, which needn't be the lowest by the other methods. These calculations missed their check against measurements. ωB97M-V's barriers are 13 kJ/mol (17%) off on average for molecules in water, and order 49 of 53 clearly different pairs rightly, but its differences are about as far off as the measured ones are large. Against films' etch rates it's 27 kJ/mol (30%) off for Si, Ge and their compounds, and 44 (54%) too low for metals' oxides. It orders only 24 of 35 clear pairs of films rightly, and wrongly makes nitride faster than silica in dilute HF, and Ge slower than Si in H₂O₂.", "In our oxidations by peroxides, ωB97M-V is on average 14 kJ/mol (about 12% of the barrier) above CCSD(T) at 100 highest saddles whose O–O is over 1.7 Å, by up to 49, but on average level with it at 292 shorter ones. So a barrier with a long O–O is probably too high, and its choice between two mechanisms with unlike O–O lengths is unreliable.", "The products' complex is the lowest oxidised form that was found, which may lie further steps beyond the last saddle."], "members": [{"member": "SiH₂–SiH₂ in the ring SiH₂(SiH₂)₃", "ωB97M-V": 39.4, "PBE0-D3(BJ)": 41.5, "r²SCAN-D4": 35.1, "LC-ωPBE-D3(BJ)": 72.4, "CCSD(T)": 42.6, "ωB97M-V in C-PCM": 31.6}, {"member": "SiH₂–SiH₂ in the ring SiH₂(SiH₂)₄", "ωB97M-V": 65.3, "PBE0-D3(BJ)": 57.9, "r²SCAN-D4": 38.5, "LC-ωPBE-D3(BJ)": 95.2, "ωB97M-V in C-PCM": 56.8}, {"member": "SiH₂–SiH₂ in the ring SiH₂(SiH₂)₅", "ωB97M-V": 61.5, "PBE0-D3(BJ)": 56.4, "r²SCAN-D4": 46.1, "LC-ωPBE-D3(BJ)": 88.0, "ωB97M-V in C-PCM": 55.3}], "agreement": {"margin": 4.0, "all methods": {"on_each_member's_sign": {"agree": 3, "disagree": 0}, "on_each_pair's_order": {"agree": 1, "disagree": 1, "too_close_to_tell": 1}}, "PBE0-D3(BJ) against ωB97M-V": {"on_each_member's_sign": {"agree": 3, "disagree": 0}, "on_each_pair's_order": {"agree": 2, "disagree": 0, "too_close_to_tell": 1}, "mean_difference": -3.47, "mean_absolute_difference_as_percent_of_the_mean_size": 8.8, "mean_absolute_difference_in_changes_between_members_as_percent_of_their_mean_size": 36.7}, "r²SCAN-D4 against ωB97M-V": {"on_each_member's_sign": {"agree": 3, "disagree": 0}, "on_each_pair's_order": {"agree": 1, "disagree": 0, "too_close_to_tell": 2}, "mean_difference": -15.5, "mean_absolute_difference_as_percent_of_the_mean_size": 28.0, "mean_absolute_difference_in_changes_between_members_as_percent_of_their_mean_size": 86.9}, "LC-ωPBE-D3(BJ) against ωB97M-V": {"on_each_member's_sign": {"agree": 3, "disagree": 0}, "on_each_pair's_order": {"agree": 2, "disagree": 0, "too_close_to_tell": 1}, "mean_difference": 29.8, "mean_absolute_difference_as_percent_of_the_mean_size": 53.8, "mean_absolute_difference_in_changes_between_members_as_percent_of_their_mean_size": 25.1}, "ωB97M-V in C-PCM against ωB97M-V": {"on_each_member's_sign": {"agree": 3, "disagree": 0}, "on_each_pair's_order": {"agree": 2, "disagree": 0, "too_close_to_tell": 1}, "mean_difference": -7.5, "mean_absolute_difference_as_percent_of_the_mean_size": 13.5, "mean_absolute_difference_in_changes_between_members_as_percent_of_their_mean_size": 8.9}}}]}